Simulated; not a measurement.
{"what": "One Ar atom of 50 eV hits a rearranged form of amorphous Si₃N₄ with F and NH, along the normal, as an ion from a plasma would", "aimed_at": "point 1 of an evenly scattered sequence", "series": "Other records change one of the energy, the projectile, the angle, the aim and the surface.", "method": "Born–Oppenheimer dynamics on r²SCAN forces from plane-wave PAW DFT in VASP, at a cutoff of 400 eV, with the PAW files Si_GW, N_GW_new, H_GW, F_GW_new and Ar_GW, the Γ point, Gaussian smearing of 0.08 eV and no dipole correction. Our script moved the atoms by velocity Verlet, with a varying time step. The slab was relaxed in r²SCAN, to forces of 0.02 eV/Å, and starts at rest, with no thermal or zero-point motion. The Ar arrives as a neutral atom with 50 eV far from the surface, and stands for an ion that has been neutralised on its way in. The atoms at the slab's back are on weak springs, with friction and a mass of at least 16 daltons, so that they take up the shock as a deep solid would. Atoms over 6.1 Å to the side of the first contact have a weaker friction, which takes up what would have spread sideways, unless the projectile has touched them or they're off their sites. Spin-polarised states are tried as atoms come loose. They're also tried every 70 steps while a bond is broken. If a trial's state is lower, and the atom or group that gains the moment is loose, that gets the difference back as motion, having been pulled back by too high a state. Otherwise the difference is lost. Whatever comes clear of the slab is taken out of the cell, and its energy is corrected for the rest of its way by calculating it and the slab apart. The run ends 60 fs after the last atom had 1 eV or was on its way out, or at a limit of time or steps. It goes on for up to 510 fs after the hardest collision while a halogen, or a projectile heavier than He, is driven in and most of the energy is potential, since it may then rebound. If a bond has changed, an atom other than H is over 2 Å from its place, or the slab has gained or lost an atom, it's then relaxed with its back held, which is a sudden quench.", "surface": "The slab was cut from a glass that learned NEP potentials quenched from the melt, and that r²SCAN+rVV10 relaxed to zero stress. Its lower part is held, and the cut bonds there are capped with H. The learned PET-MAD-S 1.6 annealed both the glass and the slab's top, and r²SCAN+rVV10 then chose among several forms. This is one patch of 1.2 nm² of one glass, whose sites differ from each other and from other patches'. Its top has tetrahedra that share an edge, which may be unusually reactive. All that, and any count in its name, describes the surface as it was first made. A further search with nothing added, on learned potentials and then in DFT, found a rearranged form, which is the start here. Its energy against the first, in eV a cell, is -0.44 in r²SCAN+rVV10, -0.82 in RPBE and -0.46 in rev-vdW-DF2. Back bonds broken: 2 Si–N. New ones: 2 Si–N. Pairs of tetrahedra that share an edge, which may be unusually reactive: 6, against 5 at first. A real surface needn't have this form. For this impact it was repeated sideways, to 2 times the area. The cell is Si₆₂N₈₂F₁₀H₃₆, over 233 Å², and 8.8 Å thick. Here only 54 atoms count as its back, and the rest are free.", "known_errors": "This is one trajectory, and no yield or mean. The first collision changes smoothly with the aim and the energy, but what leaves and what damage stays can change wholly with a shift of a few tenths of an Å, as a real surface's vibrations would bring. The surface is undamaged, where one under a plasma is soon disordered. The electrons stay in their ground state, so an ion's neutralisation energy and any heating of the electrons are left out. Along the part of its path that lies no more than 1 Å outside the slab, Lindhard and Scharff's formula puts the projectile's loss to them at 1.8 eV (4% of its energy), which is only a rough guide for so slow an atom, and ignores the slab's gap, which should lessen it. The usual cells' sizes and frictions were tested with the learned potential NEP89 and a ZBL repulsion, on 780 impacts of Ar at 25 to 75 eV on 13 surfaces, against cells of about 800 to 1,500 atoms, which for the amorphous ones were wider but no deeper. The projectile's fate was the same in 97%, and the energy that it kept differed by a mean 0.4% of the impact's. Where either cell lost an atom off its top, both lost as many in about 70%. The counts of broken bonds differed by 28% of their mean. This sort of impact hasn't been checked against measurements.", "doubts": ["Some of these results are doubtful; see the notes after them."], "depths": "Depths count down from the host's top, which is the highest atom of its own elements in the slab at rest, outside any loose molecule, and are negative above that. Bonds are judged by distance.", "first_atoms_near_the_line_of_flight_in_r²SCAN": [{"atom": "H", "depth_Å": -0.65, "off_the_line_by_Å": 1.77, "bonded_to": "1 N", "its_shortest_bond_Å": 1.01, "Bader_charge_e": 0.51}, {"atom": "N", "depth_Å": 0.0, "off_the_line_by_Å": 1.3, "bonded_to": "2 Si and 1 H", "its_shortest_bond_Å": 1.01, "Bader_charge_e": -2.01}, {"atom": "Si", "depth_Å": 1.37, "off_the_line_by_Å": 0.42, "bonded_to": "4 N", "its_shortest_bond_Å": 1.68, "Bader_charge_e": 3.08}, {"atom": "N", "depth_Å": 0.98, "off_the_line_by_Å": 1.44, "bonded_to": "2 Si and 1 H", "its_shortest_bond_Å": 1.02, "Bader_charge_e": -2.07}], "outcome_in_r²SCAN": "The Ar is reflected, and keeps 2.83 eV (5.7% of its energy). Nothing else leaves within 351 fs. Once relaxed, atoms of the slab that have moved by over 1 Å: 2 Si, 1 N, 1 F and 1 H (the deepest began 3.0 Å beneath the host's top). The furthest move is 3.31 Å. Bonds between its remaining atoms that are broken: 3 Si–N. New ones: 4 Si–N and 1 Si–H (1.74 to 2.08 Å).", "the_trajectory_in_r²SCAN": {"fs": 351, "steps": 400, "the_projectile's_greatest_depth_Å": 0.79, "its_closest_approaches_Å": {"F": 2.53, "H": 1.86, "N": 1.69, "Si": 1.52}, "falls_to_a_lower_electronic_state": ["0.03 eV at 72 fs"], "what_came_clear": [{"what": "Ar", "through": "the top", "clear_after_fs": 196, "kinetic_energy_far_away_eV": 2.83, "degrees_from_the_normal": 8, "turned_by_degrees": 172, "cost_of_the_rest_of_its_way_when_taken_out_eV": 0.02}], "greatest_kinetic_energy_of_one_of_the_slab's_atoms_eV": {"Si": {"in_the_trajectory": 8.13, "from_a_head-on_collision_of_two_free_atoms": 48.48}, "N": {"in_the_trajectory": 6.19, "from_a_head-on_collision_of_two_free_atoms": 38.44}, "F": {"in_the_trajectory": 0.79, "from_a_head-on_collision_of_two_free_atoms": 43.68}, "H": {"in_the_trajectory": 2.02, "from_a_head-on_collision_of_two_free_atoms": 4.8}}, "where_the_energy_is_at_the_end_eV": {"the_motion_of_all_that_left": 2.83, "the_motion_of_all_that_stayed": 11.31, "potential_energy": 14.08, "taken_up_by_friction": 22.79, "lost_in_changes_of_electronic_state": 0.03, "lost_by_the_total's_error": -1.05}, "some_steps": {"columns": ["fs", "the projectile's depth, Å", "its kinetic energy, eV", "its nearest atom, Å", "the slab's kinetic energy, eV", "the potential energy, eV"], "rows": [[0.8, -3.12, 50.01, "H 3.04", 0.0, 0.0], [5.0, -2.47, 49.84, "H 2.54", 0.0, 0.17], [9.2, -1.82, 48.63, "H 2.14", 0.03, 1.35], [13.5, -1.17, 43.73, "N 1.83", 0.59, 5.69], [18.2, -0.53, 34.73, "N 1.75", 3.7, 11.57], [23.7, 0.08, 19.1, "Si 1.55", 10.44, 20.5], [25.0, 0.19, 14.58, "Si 1.52", 13.56, 21.93], [33.1, 0.55, 6.35, "Si 1.96", 22.4, 21.24], [58.3, 0.79, 3.13, "H 2.00", 16.17, 30.62], [100.8, 0.25, 1.58, "H 2.27", 16.75, 29.25], [157.3, -1.52, 2.76, "F 2.73", 15.98, 23.85], [190.2, -2.72, 2.85, "F 3.42", 15.35, 21.97], [230.9, null, null, null, 14.49, 19.5], [312.0, null, null, null, 12.29, 15.6]]}}, "the_hardest_collision": {"about": "The step with the greatest force on the projectile, before anything had left. Its potential energy counts from the slab at rest and the projectile far away, and is a single point in each method on r²SCAN's structures.", "fs": 25.0, "depth_Å": 0.19, "nearest_atom": "Si", "distance_Å": 1.52, "r²SCAN_force_eV_per_Å": 47.8, "the_projectile's_kinetic_energy_eV": 14.58, "potential_energy_eV": {"r²SCAN": 21.93, "r²SCAN+rVV10": 21.76, "PBEsol": 21.07, "RPBE": 22.63}, "the_methods'_spread": "1.56 eV, which is 3% of the impact's energy"}, "afterwards": {"about": "The slab was relaxed in r²SCAN to forces of 0.05 eV/Å, which can leave a few tenths of an eV of strain. The lasting energy is that of this slab, and of each atom or group that was taken out, relaxed and at rest, over the untouched slab's and the free projectile's. The other methods' are single points on r²SCAN's structures.", "lasting_energy_eV (negative is downhill)": {"r²SCAN": 6.7, "r²SCAN+rVV10": 6.62, "PBEsol": 6.11, "RPBE": 6.47}, "methods_on_its_sign": "they agree", "starting_places_with_no_like_atom_within_1_Å": "2 Si, 1 N, 1 F and 1 H", "the_furthest_moves_of_over_1_Å": ["N from -1.41 -0.26 -0.98 to -0.42 -0.50 -4.14", "H from -1.74 0.68 -0.75 to -0.89 -0.53 -3.08", "Si from 0.22 -0.36 -1.37 to 1.22 -0.53 -3.54", "F from -3.66 -1.54 -0.37 to -2.18 -0.52 -0.57", "Si from 2.30 -1.60 -2.96 to 2.45 -1.95 -1.54"]}, "starting_structure": {"about": "36 atoms at and beneath the first contact, relaxed in r²SCAN. All places are in Cartesian Å, with x and y from the aim, and z from the host's top. The line of flight crosses x = y = 0 at z = 2.67.", "cell": [[-10.136, 10.854, 0.0], [-11.321, -10.854, 0.0], [0.0, 0.0, 22.8]], "r²SCAN_gap_on_these_k-points_eV": 4.48, "atoms": ["H 1.49 -0.95 0.65", "F 1.66 3.99 0.63", "N 1.28 -0.20 0.00", "F 1.65 -3.77 -0.33", "F -3.66 -1.54 -0.37", "H -2.06 2.84 -0.58", "N 3.06 2.09 -0.68", "H -1.74 0.68 -0.75", "Si 2.14 3.57 -0.82", "Si -4.23 2.18 -0.97", "N -1.41 -0.26 -0.98", "H -1.80 -3.53 -0.99", "Si 2.36 0.56 -1.05", "N -2.57 2.37 -1.32", "Si 0.22 -0.36 -1.37", "Si -2.55 -1.38 -1.52", "N -1.79 -2.87 -1.76", "Si 1.78 -4.44 -1.78", "N 0.68 3.47 -1.82", "Si 4.31 1.95 -1.86", "N 3.39 -0.63 -1.93", "N 1.11 0.87 -2.20", "N 0.69 -1.73 -2.31", "N 0.16 -4.61 -2.41", "Si -0.39 -2.98 -2.75", "N 2.69 -3.32 -2.77", "Si -2.07 2.64 -2.95", "Si 2.30 -1.60 -2.96", "N -3.25 -0.99 -3.03", "Si 0.71 2.27 -3.12", "N 3.44 1.85 -3.31", "N -0.81 1.72 -3.71", "Si -3.72 0.37 -4.04", "N -0.60 -2.65 -4.40", "N 2.69 -0.82 -4.55", "Si -1.13 1.01 -5.31"]}, "notes_on_the_results": {"doubts": ["The total energy rose by up to 1.09 eV (2% of the impact's energy).", "The run reached its limit of steps at 351 fs, so more might yet have happened."]}, "run_times": ["r²SCAN relaxation in VASP, 2 runs (190 atoms): 3,212 to 3,741 s each on 32 vCPUs (AMD EPYC, Intel Xeon).", "single points of a free atom or molecule in VASP, in several spin states (r²SCAN) (1 atoms): 32 s on 16 vCPUs (AMD EPYC).", "a leg of a r²SCAN trajectory in VASP, 6 runs (191 atoms): 6,087 to 7,673 s each on 32 vCPUs (AMD EPYC, Intel Xeon).", "single points in VASP (r²SCAN, r²SCAN+rVV10, PBEsol, RPBE), 3 runs (190 to 191 atoms): 456 to 562 s each on 32 vCPUs (Intel Xeon).", "single points of a free atom or molecule in VASP, in several spin states (r²SCAN, r²SCAN+rVV10, PBEsol, RPBE) (1 atoms): 54 s on 16 vCPUs (AMD EPYC).", "r²SCAN relaxation in VASP, after an impact (190 atoms): 5,931 s on 32 vCPUs (Intel Xeon).", "r²SCAN single point in VASP, with Bader's charges by critic2 (190 atoms): 361 s on 32 vCPUs (AMD EPYC)."]}